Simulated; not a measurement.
{"series": "Grain boundaries in TaC (rock salt): symmetric tilt about [1-10]", "what_changes": "the tilt angle, which is 0° on (001)", "about": "These values are gathered from the members' own records, and the series may have further members that aren't given here. A pair of members is compared in the methods that have both. The methods disagree on it if two put it in opposite orders, each by more than any stated margin, and it's otherwise too close to tell if one is within that margin. Signs are counted likewise. A percentage is null where the mean size is within the margin. Agreement between methods doesn't show that they're right.", "quantities": [{"quantity": "the boundary's energy, in J/m²", "methods_and_checks": [{"for": ["17.9°, Σ83 (119)[1-10] symmetric tilt boundary", "50.5°, Σ11 (113)[1-10] symmetric tilt boundary"], "about": "DFT at 0 K in the DFT code, on the lowest form that a search with potentials found, but for any that was set aside. r²SCAN relaxed it, and PBEsol and RPBE are single points, scaled to their own bulk volumes. The boundary has the crystal's own composition. The parted faces keep the boundary's repeat, with no larger reconstruction, and may keep part of the boundary. A larger repeat or a further search may find a weaker cut. Our energies of conducting compounds' boundaries have no lab check, as we found no usable measurement."}, {"for": ["31.6°, Σ27 (115)[1-10] symmetric tilt boundary", "38.9°, Σ9 (114)[1-10] symmetric tilt boundary", "62.4°, Σ67 (337)[1-10] symmetric tilt boundary", "70.5°, Σ3 (112)[1-10] symmetric tilt boundary", "80.6°, Σ43 (335)[1-10] symmetric tilt boundary", "86.6°, Σ17 (223)[1-10] symmetric tilt boundary", "109.5°, Σ3 (111)[1-10] symmetric tilt boundary", "129.5°, Σ11 (332)[1-10] symmetric tilt boundary", "134.0°, Σ59 (553)[1-10] symmetric tilt boundary", "141.1°, Σ9 (221)[1-10] symmetric tilt boundary", "153.5°, Σ19 (331)[1-10] symmetric tilt boundary", "163.9°, Σ51 (551)[1-10] symmetric tilt boundary"], "about": "DFT at 0 K in the DFT code, on the lowest form that a search with potentials found, but for any that was set aside. r²SCAN relaxed it, and PBEsol and RPBE are single points, scaled to their own bulk volumes. The boundary has the crystal's own composition. The parted faces keep the boundary's repeat, or a small multiple of it, with no larger reconstruction, and may keep part of the boundary. A larger repeat or a further search may find a weaker cut. Our energies of conducting compounds' boundaries have no lab check, as we found no usable measurement."}], "members": [{"member": "17.9°, Σ83 (119)[1-10] symmetric tilt boundary", "r²SCAN": 2.034, "PBEsol": 2.152, "RPBE": 1.82}, {"member": "31.6°, Σ27 (115)[1-10] symmetric tilt boundary", "r²SCAN": 2.093, "PBEsol": 2.135, "RPBE": 1.85}, {"member": "38.9°, Σ9 (114)[1-10] symmetric tilt boundary", "r²SCAN": 2.154, "PBEsol": 2.144, "RPBE": 1.916}, {"member": "50.5°, Σ11 (113)[1-10] symmetric tilt boundary", "r²SCAN": 1.977, "PBEsol": 1.833, "RPBE": 1.752}, {"member": "62.4°, Σ67 (337)[1-10] symmetric tilt boundary", "r²SCAN": 2.389, "PBEsol": 2.451, "RPBE": 2.197}, {"member": "70.5°, Σ3 (112)[1-10] symmetric tilt boundary", "r²SCAN": 2.143, "PBEsol": 2.278, "RPBE": 2.005}, {"member": "80.6°, Σ43 (335)[1-10] symmetric tilt boundary", "r²SCAN": 2.182, "PBEsol": 2.206, "RPBE": 2.014}, {"member": "86.6°, Σ17 (223)[1-10] symmetric tilt boundary", "r²SCAN": 2.256, "PBEsol": 2.299, "RPBE": 2.09}, {"member": "109.5°, Σ3 (111)[1-10] symmetric tilt boundary", "note": "On average its cut runs about 3 Å to one side of the boundary's plane, so one face may keep most or all of the boundary.", "r²SCAN": 0.221, "PBEsol": 0.209, "RPBE": 0.218}, {"member": "129.5°, Σ11 (332)[1-10] symmetric tilt boundary", "note": "Few or none of the search's random starts led straight to this form, so a lower one may well exist.", "r²SCAN": 2.079, "PBEsol": 2.02, "RPBE": 1.899}, {"member": "134.0°, Σ59 (553)[1-10] symmetric tilt boundary", "r²SCAN": 2.18, "PBEsol": 2.246, "RPBE": 2.014}, {"member": "141.1°, Σ9 (221)[1-10] symmetric tilt boundary", "r²SCAN": 2.394, "PBEsol": 2.423, "RPBE": 2.191}, {"member": "153.5°, Σ19 (331)[1-10] symmetric tilt boundary", "r²SCAN": 1.992, "PBEsol": 2.057, "RPBE": 1.813}, {"member": "163.9°, Σ51 (551)[1-10] symmetric tilt boundary", "note": "With all its atoms free, an earlier cleaved cell's thin grains or its second boundary changed. So the half of this one around that boundary was held, which can leave the work a few per cent high.", "r²SCAN": 1.937, "PBEsol": 1.95, "RPBE": 1.765}], "agreement": {"margin": 0.02, "all methods": {"on_each_member's_sign": {"agree": 14, "disagree": 0}, "on_each_pair's_order": {"agree": 76, "disagree": 6, "too_close_to_tell": 9}}, "PBEsol against r²SCAN": {"on_each_member's_sign": {"agree": 14, "disagree": 0}, "on_each_pair's_order": {"agree": 78, "disagree": 5, "too_close_to_tell": 8}, "mean_difference": 0.0266, "mean_absolute_difference_as_percent_of_the_mean_size": 2.9, "mean_absolute_difference_in_changes_between_members_as_percent_of_their_mean_size": 18.7}, "RPBE against r²SCAN": {"on_each_member's_sign": {"agree": 14, "disagree": 0}, "on_each_pair's_order": {"agree": 81, "disagree": 0, "too_close_to_tell": 10}, "mean_difference": -0.178, "mean_absolute_difference_as_percent_of_the_mean_size": 8.9, "mean_absolute_difference_in_changes_between_members_as_percent_of_their_mean_size": 14.0}}}, {"quantity": "the work of separation, in J/m²", "methods_and_checks": [{"for": ["17.9°, Σ83 (119)[1-10] symmetric tilt boundary", "50.5°, Σ11 (113)[1-10] symmetric tilt boundary"], "about": "DFT at 0 K in the DFT code, on the lowest form that a search with potentials found, but for any that was set aside. r²SCAN relaxed it, and PBEsol and RPBE are single points, scaled to their own bulk volumes. The boundary has the crystal's own composition. The parted faces keep the boundary's repeat, with no larger reconstruction, and may keep part of the boundary. A larger repeat or a further search may find a weaker cut. Our energies of conducting compounds' boundaries have no lab check, as we found no usable measurement."}, {"for": ["31.6°, Σ27 (115)[1-10] symmetric tilt boundary", "38.9°, Σ9 (114)[1-10] symmetric tilt boundary", "62.4°, Σ67 (337)[1-10] symmetric tilt boundary", "70.5°, Σ3 (112)[1-10] symmetric tilt boundary", "80.6°, Σ43 (335)[1-10] symmetric tilt boundary", "86.6°, Σ17 (223)[1-10] symmetric tilt boundary", "109.5°, Σ3 (111)[1-10] symmetric tilt boundary", "129.5°, Σ11 (332)[1-10] symmetric tilt boundary", "134.0°, Σ59 (553)[1-10] symmetric tilt boundary", "141.1°, Σ9 (221)[1-10] symmetric tilt boundary", "153.5°, Σ19 (331)[1-10] symmetric tilt boundary", "163.9°, Σ51 (551)[1-10] symmetric tilt boundary"], "about": "DFT at 0 K in the DFT code, on the lowest form that a search with potentials found, but for any that was set aside. r²SCAN relaxed it, and PBEsol and RPBE are single points, scaled to their own bulk volumes. The boundary has the crystal's own composition. The parted faces keep the boundary's repeat, or a small multiple of it, with no larger reconstruction, and may keep part of the boundary. A larger repeat or a further search may find a weaker cut. Our energies of conducting compounds' boundaries have no lab check, as we found no usable measurement."}], "members": [{"member": "17.9°, Σ83 (119)[1-10] symmetric tilt boundary", "r²SCAN": 2.22, "PBEsol": 2.4, "RPBE": 1.68}, {"member": "31.6°, Σ27 (115)[1-10] symmetric tilt boundary", "r²SCAN": 2.68, "PBEsol": 2.97, "RPBE": 2.13}, {"member": "38.9°, Σ9 (114)[1-10] symmetric tilt boundary", "r²SCAN": 3.0, "PBEsol": 3.34, "RPBE": 2.41}, {"member": "50.5°, Σ11 (113)[1-10] symmetric tilt boundary", "r²SCAN": 4.02, "PBEsol": 4.71, "RPBE": 3.47}, {"member": "62.4°, Σ67 (337)[1-10] symmetric tilt boundary", "r²SCAN": 3.81, "PBEsol": 4.25, "RPBE": 3.16}, {"member": "70.5°, Σ3 (112)[1-10] symmetric tilt boundary", "r²SCAN": 4.24, "PBEsol": 4.62, "RPBE": 3.53}, {"member": "80.6°, Σ43 (335)[1-10] symmetric tilt boundary", "r²SCAN": 4.22, "PBEsol": 4.78, "RPBE": 3.5}, {"member": "86.6°, Σ17 (223)[1-10] symmetric tilt boundary", "r²SCAN": 4.36, "PBEsol": 4.85, "RPBE": 3.64}, {"member": "109.5°, Σ3 (111)[1-10] symmetric tilt boundary", "note": "On average its cut runs about 3 Å to one side of the boundary's plane, so one face may keep most or all of the boundary.", "r²SCAN": 6.26, "PBEsol": 6.81, "RPBE": 5.36}, {"member": "129.5°, Σ11 (332)[1-10] symmetric tilt boundary", "note": "Few or none of the search's random starts led straight to this form, so a lower one may well exist.", "r²SCAN": 4.47, "PBEsol": 4.95, "RPBE": 3.69}, {"member": "134.0°, Σ59 (553)[1-10] symmetric tilt boundary", "r²SCAN": 4.55, "PBEsol": 4.94, "RPBE": 3.76}, {"member": "141.1°, Σ9 (221)[1-10] symmetric tilt boundary", "r²SCAN": 4.27, "PBEsol": 4.6, "RPBE": 3.51}, {"member": "153.5°, Σ19 (331)[1-10] symmetric tilt boundary", "r²SCAN": 4.19, "PBEsol": 4.48, "RPBE": 3.42}, {"member": "163.9°, Σ51 (551)[1-10] symmetric tilt boundary", "note": "With all its atoms free, an earlier cleaved cell's thin grains or its second boundary changed. So the half of this one around that boundary was held, which can leave the work a few per cent high.", "r²SCAN": 3.83, "PBEsol": 4.18, "RPBE": 3.1}], "agreement": {"margin": 0.04, "all methods": {"on_each_member's_sign": {"agree": 14, "disagree": 0}, "on_each_pair's_order": {"agree": 81, "disagree": 4, "too_close_to_tell": 6}}, "PBEsol against r²SCAN": {"on_each_member's_sign": {"agree": 14, "disagree": 0}, "on_each_pair's_order": {"agree": 82, "disagree": 4, "too_close_to_tell": 5}, "mean_difference": 0.411, "mean_absolute_difference_as_percent_of_the_mean_size": 10.3, "mean_absolute_difference_in_changes_between_members_as_percent_of_their_mean_size": 15.1}, "RPBE against r²SCAN": {"on_each_member's_sign": {"agree": 14, "disagree": 0}, "on_each_pair's_order": {"agree": 83, "disagree": 1, "too_close_to_tell": 7}, "mean_difference": -0.697, "mean_absolute_difference_as_percent_of_the_mean_size": 17.4, "mean_absolute_difference_in_changes_between_members_as_percent_of_their_mean_size": 12.1}}}, {"quantity": "the excess volume, in Å³/Å²", "methods_and_checks": [{"for": ["17.9°, Σ83 (119)[1-10] symmetric tilt boundary", "50.5°, Σ11 (113)[1-10] symmetric tilt boundary"], "about": "DFT at 0 K in the DFT code, on the lowest form that a search with potentials found, but for any that was set aside. r²SCAN relaxed it, and PBEsol and RPBE are single points, scaled to their own bulk volumes. The boundary has the crystal's own composition. The parted faces keep the boundary's repeat, with no larger reconstruction, and may keep part of the boundary. A larger repeat or a further search may find a weaker cut. Our energies of conducting compounds' boundaries have no lab check, as we found no usable measurement."}, {"for": ["31.6°, Σ27 (115)[1-10] symmetric tilt boundary", "38.9°, Σ9 (114)[1-10] symmetric tilt boundary", "62.4°, Σ67 (337)[1-10] symmetric tilt boundary", "70.5°, Σ3 (112)[1-10] symmetric tilt boundary", "80.6°, Σ43 (335)[1-10] symmetric tilt boundary", "86.6°, Σ17 (223)[1-10] symmetric tilt boundary", "109.5°, Σ3 (111)[1-10] symmetric tilt boundary", "129.5°, Σ11 (332)[1-10] symmetric tilt boundary", "134.0°, Σ59 (553)[1-10] symmetric tilt boundary", "141.1°, Σ9 (221)[1-10] symmetric tilt boundary", "153.5°, Σ19 (331)[1-10] symmetric tilt boundary", "163.9°, Σ51 (551)[1-10] symmetric tilt boundary"], "about": "DFT at 0 K in the DFT code, on the lowest form that a search with potentials found, but for any that was set aside. r²SCAN relaxed it, and PBEsol and RPBE are single points, scaled to their own bulk volumes. The boundary has the crystal's own composition. The parted faces keep the boundary's repeat, or a small multiple of it, with no larger reconstruction, and may keep part of the boundary. A larger repeat or a further search may find a weaker cut. Our energies of conducting compounds' boundaries have no lab check, as we found no usable measurement."}], "members": [{"member": "17.9°, Σ83 (119)[1-10] symmetric tilt boundary", "r²SCAN": 0.53}, {"member": "31.6°, Σ27 (115)[1-10] symmetric tilt boundary", "r²SCAN": 0.52}, {"member": "38.9°, Σ9 (114)[1-10] symmetric tilt boundary", "r²SCAN": 0.37}, {"member": "50.5°, Σ11 (113)[1-10] symmetric tilt boundary", "r²SCAN": 0.1}, {"member": "62.4°, Σ67 (337)[1-10] symmetric tilt boundary", "r²SCAN": 0.38}, {"member": "70.5°, Σ3 (112)[1-10] symmetric tilt boundary", "r²SCAN": 0.4}, {"member": "80.6°, Σ43 (335)[1-10] symmetric tilt boundary", "r²SCAN": 0.21}, {"member": "86.6°, Σ17 (223)[1-10] symmetric tilt boundary", "r²SCAN": 0.24}, {"member": "109.5°, Σ3 (111)[1-10] symmetric tilt boundary", "note": "On average its cut runs about 3 Å to one side of the boundary's plane, so one face may keep most or all of the boundary.", "r²SCAN": 0.06}, {"member": "129.5°, Σ11 (332)[1-10] symmetric tilt boundary", "note": "Few or none of the search's random starts led straight to this form, so a lower one may well exist.", "r²SCAN": 0.17}, {"member": "134.0°, Σ59 (553)[1-10] symmetric tilt boundary", "r²SCAN": 0.29}, {"member": "141.1°, Σ9 (221)[1-10] symmetric tilt boundary", "r²SCAN": 0.29}, {"member": "153.5°, Σ19 (331)[1-10] symmetric tilt boundary", "r²SCAN": 0.37}, {"member": "163.9°, Σ51 (551)[1-10] symmetric tilt boundary", "note": "With all its atoms free, an earlier cleaved cell's thin grains or its second boundary changed. So the half of this one around that boundary was held, which can leave the work a few per cent high.", "r²SCAN": 0.23}]}]}